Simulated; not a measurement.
{"what": "One He atom of 25 eV hits Si(100)-(2×1), with one F on each dimer atom, along the normal, as an ion from a plasma would", "aimed_at": "a point 0.1 Å from the highest Si atom", "series": "Other records change one of the energy, the projectile, the angle, the aim and the surface.", "method": "Born–Oppenheimer dynamics on r²SCAN forces from plane-wave PAW DFT in VASP, at a cutoff of 400 eV, with the PAW files Si_GW, H_GW, F_GW_new and He_GW, the Γ point, Gaussian smearing of 0.08 eV and no dipole correction. Our script moved the atoms by velocity Verlet, with a varying time step. The slab was relaxed in r²SCAN, to forces of 0.02 eV/Å, and starts at rest, with no thermal or zero-point motion. The He arrives as a neutral atom with 25 eV far from the surface, and stands for an ion that has been neutralised on its way in. The atoms at the slab's back are on weak springs, with friction and a mass of at least 16 daltons, so that they take up the shock as a deep solid would. Atoms over 6.1 Å to the side of the first contact have a weaker friction, which takes up what would have spread sideways, unless the projectile has touched them or they're off their sites. Spin-polarised states are tried as atoms come loose. They're also tried every 70 steps while a bond is broken. From 171 fs on, up to 32 more trials come every four steps while a recoil of B, C, N, O, S, Se, Mo or W that has been torn from its bonds has no moment, or has come back with a high spin (when a lower one is tried), and up to 20 of them every ten steps while a bond is broken and there's no spin. A torn recoil counts as loose. If a trial's state is lower, and the atom or group that gains the moment is loose, that gets the difference back as motion, having been pulled back by too high a state. Otherwise the difference is lost. Whatever comes clear of the slab is taken out of the cell, and its energy is corrected for the rest of its way by calculating it and the slab apart. The run ends 60 fs after the last atom had 1 eV or was on its way out, or at a limit of time or steps. It goes on for up to 510 fs after the hardest collision while a halogen, or a projectile heavier than He, is driven in and most of the energy is potential, since it may then rebound. This one first stopped at 445 fs, and was continued in case a displaced atom had been slow only at its turning point. If a bond has changed, an atom other than H is over 2 Å from its place, or the slab has gained or lost an atom, it's then relaxed with its back held, which is a sudden quench.", "surface": "The slab was cut from the bulk crystal, with 7 atomic layers and an H-capped back. The lowest 2 layers and their H are held. For this impact it was repeated sideways, to 2 times the area and thickened by 2.7 Å of its crystal. The cell is Si₁₄₄F₁₆H₃₂, over 236 Å², and 13.2 Å thick. Here only 64 atoms count as its back, and the rest are free.", "known_errors": "This is one trajectory, and no yield or mean. The first collision changes smoothly with the aim and the energy, but what leaves and what damage stays can change wholly with a shift of a few tenths of an Å, as a real surface's vibrations would bring. The surface is undamaged, where one under a plasma is soon disordered. The electrons stay in their ground state, so an ion's neutralisation energy and any heating of the electrons are left out. Along the part of its path that lies no more than 1 Å outside the slab, Lindhard and Scharff's formula puts the projectile's loss to them at 1.4 eV (5% of its energy), which is only a rough guide for so slow an atom. The usual cells' sizes and frictions were tested with the learned potential NEP89 and a ZBL repulsion, on 780 impacts of Ar at 25 to 75 eV on 13 surfaces, against cells of about 800 to 1,500 atoms, which for the amorphous ones were wider but no deeper. The projectile's fate was the same in 97%, and the energy that it kept differed by a mean 0.4% of the impact's. Where either cell lost an atom off its top, both lost as many in about 70%. The counts of broken bonds differed by 28% of their mean. This sort of impact hasn't been checked against measurements.", "depths": "Depths count down from the host's top, which is the highest atom of its own elements in the slab at rest, outside any loose molecule, and are negative above that. Bonds are judged by distance.", "first_atoms_near_the_line_of_flight_in_r²SCAN": [{"atom": "F", "depth_Å": -1.51, "off_the_line_by_Å": 0.59, "bonded_to": "1 Si", "its_shortest_bond_Å": 1.61, "Bader_charge_e": -0.84}, {"atom": "Si", "depth_Å": 0.0, "off_the_line_by_Å": 0.1, "bonded_to": "3 Si and 1 F", "its_shortest_bond_Å": 1.61, "Bader_charge_e": 0.87}, {"atom": "Si", "depth_Å": 1.2, "off_the_line_by_Å": 1.95, "bonded_to": "4 Si", "its_shortest_bond_Å": 2.35}, {"atom": "Si", "depth_Å": 4.0, "off_the_line_by_Å": 1.18, "bonded_to": "4 Si", "its_shortest_bond_Å": 2.34}], "outcome_in_r²SCAN": "The He is reflected, and keeps 8.89 eV (35.6% of its energy). Nothing else leaves within 517 fs. No bond is left broken or new.", "the_trajectory_in_r²SCAN": {"fs": 517, "steps": 271, "the_projectile's_greatest_depth_Å": -0.7, "its_closest_approaches_Å": {"F": 0.95, "Si": 1.02}, "falls_to_a_lower_electronic_state": ["0.16 eV at 174 fs", "0.14 eV at 430 fs"], "what_came_clear": [{"what": "He", "through": "the top", "clear_after_fs": 57, "kinetic_energy_far_away_eV": 8.89, "degrees_from_the_normal": 60, "turned_by_degrees": 120, "cost_of_the_rest_of_its_way_when_taken_out_eV": -0.02}], "greatest_kinetic_energy_of_one_of_the_slab's_atoms_eV": {"Si": {"in_the_trajectory": 2.43, "from_a_head-on_collision_of_two_free_atoms": 10.92}, "F": {"in_the_trajectory": 5.5, "from_a_head-on_collision_of_two_free_atoms": 14.37}}, "where_the_energy_is_at_the_end_eV": {"the_motion_of_all_that_left": 8.89, "the_motion_of_all_that_stayed": 4.49, "potential_energy": 6.79, "taken_up_by_friction": 4.68, "lost_in_changes_of_electronic_state": 0.3, "lost_by_the_total's_error": -0.16}, "some_steps": {"columns": ["fs", "the projectile's depth, Å", "its kinetic energy, eV", "its nearest atom, Å", "the slab's kinetic energy, eV", "the potential energy, eV"], "rows": [[0.4, -4.24, 24.99, "F 2.79", 0.0, 0.01], [2.2, -3.59, 24.9, "F 2.16", 0.0, 0.1], [4.1, -2.94, 23.71, "F 1.55", 0.0, 1.26], [6.4, -2.24, 13.02, "F 0.99", 0.59, 11.42], [7.3, -2.06, 10.02, "F 0.95", 1.68, 13.35], [9.3, -1.8, 15.71, "F 1.31", 4.94, 4.23], [11.6, -1.59, 17.55, "F 1.79", 5.6, 1.79], [13.8, -1.43, 13.28, "F 1.26", 5.64, 6.02], [22.3, -0.89, 13.26, "F 2.02", 8.69, 2.98], [34.2, -1.0, 7.59, "Si 1.85", 10.81, 6.56], [47.0, -2.11, 8.58, "Si 2.71", 7.82, 8.54], [56.5, -3.07, 8.87, "Si 3.41", 7.7, 8.27], [99.5, null, null, null, 3.84, 11.92], [514.5, null, null, null, 4.65, 6.67]]}}, "the_hardest_collision": {"about": "The step with the greatest force on the projectile, before anything had left. Its potential energy counts from the slab at rest and the projectile far away, and is a single point in each method on r²SCAN's structures. ", "fs": 7.3, "depth_Å": -2.06, "nearest_atom": "F", "distance_Å": 0.95, "r²SCAN_force_eV_per_Å": 43.4, "the_projectile's_kinetic_energy_eV": 10.02, "potential_energy_eV": {"r²SCAN": 13.35, "r²SCAN+rVV10": 13.31, "PBEsol": 12.66, "RPBE": 13.29}, "the_methods'_spread": "0.69 eV, which is 3% of the impact's energy"}, "starting_structure": {"about": "36 atoms at and beneath the first contact, relaxed in r²SCAN. All places are in Cartesian Å, with x and y from the aim, and z from the host's top. The line of flight crosses x = y = 0 at z = 0.00.", "cell": [[10.872, 10.872, 0.0], [-10.872, 10.872, 0.0], [0.0, 0.0, 27.2]], "r²SCAN_gap_on_these_k-points_eV": 1.16, "atoms": ["F 1.99 -2.12 1.52", "F 4.71 0.59 1.52", "F -3.45 3.31 1.52", "F -0.73 -4.84 1.52", "F -0.48 0.35 1.51", "F 2.24 3.06 1.51", "F -3.20 -2.37 1.51", "Si -0.09 -0.03 0.00", "Si 1.62 -1.74 0.00", "Si 2.62 2.68 0.00", "Si -2.81 -2.75 0.00", "Si 4.33 0.97 0.00", "Si -1.10 -4.46 0.00", "Si -3.82 3.69 0.00", "Si 3.42 -0.83 -1.19", "Si -2.01 4.60 -1.19", "Si -4.73 1.88 -1.19", "Si 0.82 1.77 -1.20", "Si -1.90 -0.95 -1.20", "Si 0.71 -3.55 -1.20", "Si 3.54 4.49 -1.20", "Si -4.62 -3.66 -1.20", "Si -0.60 3.19 -2.46", "Si -3.31 0.47 -2.46", "Si 4.84 -2.25 -2.46", "Si 2.12 -4.97 -2.46", "Si 2.12 0.47 -2.67", "Si -0.59 -2.25 -2.67", "Si -1.95 1.83 -3.85", "Si 0.77 4.54 -3.85", "Si -4.67 -0.89 -3.85", "Si 0.77 -0.89 -4.00", "Si 3.48 1.83 -4.00", "Si -1.95 -3.61 -4.00", "Si -0.62 0.49 -5.28", "Si 2.15 -2.28 -5.28"]}, "run_times": ["r²SCAN relaxation in VASP (192 atoms): 1,748 s on 32 vCPUs (AMD EPYC).", "single points of a free atom or molecule in VASP, in several spin states (r²SCAN) (1 atoms): 33 s on 16 vCPUs (AMD EPYC).", "a leg of a r²SCAN trajectory in VASP, 8 runs (193 atoms): 3,370 to 8,039 s each on 32 vCPUs (AMD EPYC, Intel Xeon).", "r²SCAN relaxation in VASP, after an impact, 2 runs (192 atoms): 6,574 to 8,772 s each on 32 vCPUs (AMD EPYC, Intel Xeon).", "single points in VASP (r²SCAN, r²SCAN+rVV10, PBEsol, RPBE), 2 runs (192 to 193 atoms): 603 to 1,811 s each on 32 vCPUs (Intel Xeon).", "single points of a free atom or molecule in VASP, in several spin states (r²SCAN, r²SCAN+rVV10, PBEsol, RPBE) (1 atoms): 79 s on 16 vCPUs (AMD EPYC).", "r²SCAN single point in VASP, with Bader's charges by critic2 (192 atoms): 302 s on 32 vCPUs (Intel Xeon)."]}